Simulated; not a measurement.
{"material": "P6₃/mcm Zr₅Ge₃(10-10) on Fd-3m MgAl₂O₄(110)", "family": "metals on semiconductors and insulators", "design": {"substrate": "MgAl2O4", "film": "Zr5Ge3", "fit": 1}, "method": "One abrupt interface between two stoichiometric slabs in vacuum, at 0 K, with the film strained to the substrate. Indices are on the axes of each space group's standard setting. Each crystal was relaxed beforehand in r²SCAN+rVV10 in VASP. The learned potential PET-MAD ranked its faces and endings, and with D3 chose the arrangement, and but for magnetic metals and some other magnets set the film's thinning and inner displacements and each slab's far face, which DFT holds as they are. r²SCAN+rVV10 in our DFT code (PAW, 480 eV, dipole correction) relaxed up to 6 Å on each side of the interface, and the same atoms of each slab alone, for up to three pairs of endings. The values are those of the pair with the highest work of separation less the cost of its two cuts, which is the potential's less what the bare slabs gain in DFT. Band edges are those of the unstrained bulk crystals in HSE06, plus any spin–orbit shift from r²SCAN in VASP, lined up by the atoms' potentials in each slab's middle, and followed to the interface along any field there.", "check_against_measurements": {"summary": "The barriers were compared with published measurements on 249 pairs, whatever face was measured and with a pair's two barriers related by its measured gap, and were 0.45 eV off for electrons and 0.53 for holes (root mean square), with the largest misses on wide gaps. Their differences between two substrates under one metal beat predicting none, though for electrons only narrowly without the gaps of over 5 eV, but those between two metals on one substrate didn't: they were 0.44 eV off against 0.38, though 70% of those measured at 0.2 eV or more had the right sign. The works were compared with those of 62 pairs, mostly from liquid drops on ceramics or glass and then raised by 28% (the median by which the solid metals' calculated surface energies exceed their liquids' measured surface tensions), and were 0.76 J/m² too high on average, most of all on nitrides, SiC and diamond, and their differences were worse than predicting none (1.04 against 0.54 J/m²). The dipole is unchecked. Where two metals' barriers were calculated to differ by 0.65 eV or more, the measured difference was typically a third of that, so a ranking of metals is the calculation's, and may not hold in real contacts. The 25 electron barriers that were calculated at 0.6 eV or less, with 1.5 eV or more for holes, were 0.5 eV too low on average. About a fifth of the library was added after this comparison: most of its magnets, ordered alloys and semimetals, every crystal of over 24 atoms, and those with Pr, Nd or a noble gas. Eleven electron barriers with those metals, seven of them Cr's, were then 0.77 eV off, or 0.43 without Cr on BN, which was 2.2 eV too low. Three more were stopped unfinished.", "properties": {"electron barrier": {"bar": "missed, with an error in a change of substrate of 0.63 eV, against a bar of 0.40 and 1.31 for predicting no change", "least_change_taken_as_resolved": "0.65 eV"}, "hole barrier": {"bar": "missed, with an error in a change of substrate of 0.80 eV, against a bar of 0.40 and 1.71 for predicting no change", "least_change_taken_as_resolved": "0.8 eV"}}, "failed": {"a barrier's change between two metals on one substrate": "an error of 0.44 eV, against a bar of 0.40 and 0.38 for predicting no change", "work of separation": "an error in a change of 1.04 J/m², against a bar of 0.45 and 0.54 for predicting no change"}}, "known_limit": "Against measurements of liquid metals on crystals with a gap, this method's works of separation did worse than predicting no change. They are those of ideal, clean faces, and can be many times the measured ones, above all on diamond, SiC and nitrides. Our DFT code often warns that a k-mesh, which is shifted off Γ, lacks the crystal's symmetry. For 107 bulk crystals with that warning, the HSE06 gaps were within 0.1 eV of VASP's. Its effect on the slabs is untested.", "warnings": ["Nothing tests how far the two crystals would react in time, or whether this interface could be grown. Other faces, endings or oxygen contents can give very different values."], "caution": "Some of these results are doubtful; see the notes after them.", "substrate": {"formula": "MgAl2O4", "space_group": "Fd-3m", "lattice_lengths_A": [8.062, 8.062, 8.062], "face": "(110)", "cells_in_the_ending": 1, "outer_planes_before_relaxing": "AlO, O at 0.3 Å, Mg₂Al₂O₄ at 1.6 Å, Al₂O₂ at 2.9 Å (the cut goes through a plane of Al₂O₂, and leaves it partly filled, with AlO)", "on_the_relaxed_bare_face": "each element's outermost atom lies at a depth of 0.0 Å for O, 0.3 Å for Al and 1.2 Å for Mg", "hse06_gap_eV": 7.27, "r2scan_rvv10_gap_without_spin_orbit_coupling_eV": 6.22, "spin_orbit_coupling_included": false, "bare_ionisation_energy_eV": 8.0, "bare_electron_affinity_eV": 0.73}, "film": {"formula": "Zr5Ge3", "space_group": "P6_3/mcm", "lattice_lengths_A": [8.062, 8.062, 5.594], "face": "(10-10)", "cells_in_the_ending": 1, "outer_planes_before_relaxing": "Zr₂, Zr₂ at 0.6 Å, Ge₂ at 0.9 Å, Ge₂ at 2.5 Å", "on_the_relaxed_bare_face": "each element's outermost atom lies at a depth of 0.0 Å for Zr and 0.4 Å for Ge", "note": "The lattice lengths are the unstrained crystal's, and the bare levels the strained film's.", "bare_work_function_eV": 3.53}, "fit": "1 cell of Zr₅Ge₃(10-10) on 1 of MgAl₂O₄(110), with [0001] along [1-10], in 46.0 Å² and 130 atoms; the film is strained by +1.9% and +0.0% in the plane and −0.4% along its normal", "values": {"electron_barrier_eV": 2.88, "hole_barrier_eV": 4.39, "work_of_separation_J_per_m2": 2.19, "shortest_distance_across_A": 2.17, "interface_dipole_eV": -0.08}, "standard_errors": {}, "definitions": {"electron_barrier_eV": "The substrate's conduction edge less the Fermi level.", "hole_barrier_eV": "The Fermi level less the substrate's valence edge.", "work_of_separation_J_per_m2": "The energy to part the interface into two relaxed slabs, with the film still strained.", "shortest_distance_across_A": "The shortest distance between an atom of the substrate and one of the film.", "interface_dipole_eV": "How far joining raises the film's levels against the substrate's, from where a common vacuum level puts them."}, "search": ["the learned potential PET-MAD, with D3's dispersion, relaxed 30 placings of 3 pairs of endings, and has a work of separation of 2.13 J/m² for this one", "MgAl₂O₄ ends, before relaxing and in one cell of its face, in AlO, O at 0.3 Å, Mg₂Al₂O₄ at 1.6 Å, Al₂O₂ at 2.9 Å (the cut goes through a plane of Al₂O₂, and leaves it partly filled, with AlO)", "Zr₅Ge₃ ends, before relaxing and in one cell of its face, in Zr₂, Zr₂ at 0.6 Å, Ge₂ at 0.9 Å, Ge₂ at 2.5 Å"], "other_endings": ["in the same DFT with Zr₅Ge₃ ending in Zr₂Ge₂, Zr₂ at 1.8 Å, Zr₂ at 2.3 Å, Ge₂ at 2.7 Å, which ranks 0.37 J/m² behind: electron barrier 2.93 eV, hole barrier 4.34 eV, dipole +0.05 eV and work of separation 1.87 J/m², with a bare work function of 3.71 eV for Zr₅Ge₃ and Zr–O nearest across (its joined cell's furthest atom, of O, moved 1.10 Å)", "in the same DFT with Zr₅Ge₃ ending in Ge₂, Zr₂ at 0.4 Å, Zr₂ at 0.9 Å, Zr₂Ge₂ at 2.7 Å, which ranks 0.72 J/m² behind: electron barrier 3.12 eV, hole barrier 4.15 eV, dipole +0.52 eV and work of separation 1.46 J/m², with a bare work function of 4.36 eV for Zr₅Ge₃ and Zr–O nearest across (its joined cell's furthest atom, of O, moved 0.99 Å)"], "bonding": "shortest distance across 2.17 Å (Zr–O, the film's atom first); contacts within 1.17 times their covalent radii and 0.7 Å of both atoms' shortest: Zr–O 8.7 per nm² at 2.17–2.37 Å, Ge–Al 2.2 per nm² at 2.71 Å, Zr–Al 4.4 per nm² at 2.87–2.93 Å", "structure": {"cell_A": [[5.7, 0.0, 0.0], [0.0, 8.062, 0.0], [0.0, 0.0, 48.0]], "symbols": "O Al O Mg Mg Al Al O O O O O O Al Al O O Mg Mg Al Al O O O O O O Al Al O O Mg Mg Al Al O O O O O O Al Al O O Mg Mg Al Al O O O O O O Al Al O O Mg Mg Al Al O O O O O O Al Al O O Mg Mg Al Al O O O O O O Al Al O O Mg Mg Al Al O O O O O Al O Zr Zr Ge Ge Zr Zr Zr Zr Ge Ge Ge Ge Zr Zr Zr Zr Zr Zr Ge Ge Zr Zr Zr Zr Ge Ge Ge Ge Zr Zr Zr Zr", "substrate_atoms": 98, "positions_from_the_learned_potential_A": [[3.7, 4.55, 7.36], [3.01, 3.0, 7.69], [2.93, 1.2, 7.57], [2.95, 5.98, 8.56], [5.48, 4.13, 8.61], [1.57, 0.89, 8.84], [4.17, 0.88, 8.98], [4.21, 2.74, 9.03], [4.38, 7.2, 8.88], [1.48, 2.97, 8.62], [1.4, 7.17, 8.77], [2.78, 1.15, 10.18], [0.07, 0.91, 9.9], [0.06, 6.99, 10.05], [2.87, 3.04, 10.33], [2.86, 4.9, 10.31], [0.0, 5.12, 10.28], [0.01, 1.99, 11.56], [2.85, 7.97, 11.67], [4.29, 5.06, 11.6], [1.42, 5.05, 11.59], [1.26, 6.92, 11.59], [1.56, 3.14, 11.62], [4.46, 6.94, 11.61], [4.14, 3.13, 11.67], [5.7, 5.15, 12.88], [2.85, 4.93, 12.88], [2.85, 3.02, 13.03], [5.7, 7.05, 13.03], [0.0, 0.9, 13.18], [2.85, 1.12, 13.18], [2.85, 6.05, 14.45], [5.7, 4.03, 14.45], [1.43, 1.01, 14.45], [4.28, 1.01, 14.45], [4.12, 2.91, 14.45], [4.43, 7.16, 14.45], [1.58, 2.91, 14.45], [1.27, 7.16, 14.45], [2.85, 1.12, 15.73], [5.7, 0.9, 15.73], [0.0, 7.05, 15.88], [2.85, 3.02, 15.88], [2.85, 4.93, 16.03], [5.7, 5.15, 16.03], [5.7, 2.02, 17.3], [2.85, 0.0, 17.3], [4.28, 5.04, 17.3], [1.43, 5.04, 17.3], [1.27, 6.95, 17.3], [1.58, 3.13, 17.3], [4.43, 6.95, 17.3], [4.12, 3.13, 17.3], [0.0, 5.15, 18.58], [2.85, 4.93, 18.58], [2.85, 3.02, 18.73], [0.0, 7.05, 18.73], [5.7, 0.9, 18.88], [2.85, 1.12, 18.88], [2.85, 6.05, 20.16], [0.0, 4.03, 20.16], [1.43, 1.01, 20.16], [4.28, 1.01, 20.16], [4.12, 2.91, 20.16], [4.43, 7.16, 20.16], [1.58, 2.91, 20.16], [1.27, 7.16, 20.16], [2.85, 1.12, 21.43], [0.0, 0.9, 21.43], [0.0, 7.05, 21.58], [2.85, 3.02, 21.58], [2.85, 4.93, 21.73], [0.0, 5.15, 21.73], [0.01, 2.03, 22.98], [2.85, 8.01, 22.96], [4.28, 5.05, 23.0], [1.42, 5.05, 23.01], [1.26, 6.93, 22.99], [1.58, 3.14, 22.98], [4.44, 6.93, 23.04], [4.14, 3.14, 22.98], [5.68, 5.13, 24.35], [2.86, 4.92, 24.27], [2.87, 3.04, 24.34], [5.69, 7.0, 24.53], [0.04, 0.93, 24.6], [2.93, 1.15, 24.5], [2.89, 6.05, 25.82], [0.04, 4.06, 26.03], [1.54, 0.9, 25.63], [4.37, 1.03, 25.8], [4.16, 2.88, 25.8], [4.34, 7.3, 25.93], [1.6, 2.92, 25.75], [1.37, 7.18, 25.7], [2.53, 1.16, 27.14], [2.88, 3.06, 27.1], [3.3, 4.87, 27.37], [0.61, 6.71, 40.6], [3.46, 3.12, 40.61], [0.62, 3.94, 40.64], [3.47, 5.89, 40.64], [0.62, 1.88, 38.93], [3.46, 7.95, 38.93], [2.04, 4.92, 38.32], [4.89, 4.92, 38.32], [3.47, 2.45, 37.99], [0.62, 7.38, 37.99], [0.62, 3.34, 36.42], [3.47, 6.49, 36.42], [2.04, 0.89, 36.04], [4.89, 0.88, 36.03], [3.47, 3.9, 35.48], [0.62, 5.94, 35.48], [0.62, 2.87, 33.72], [3.47, 6.97, 33.72], [0.62, 8.05, 33.72], [3.47, 1.79, 33.72], [0.6, 5.93, 32.0], [3.46, 3.94, 32.01], [2.04, 0.86, 31.36], [4.91, 0.87, 31.42], [3.49, 6.49, 30.99], [0.59, 3.36, 31.02], [0.56, 7.29, 29.51], [3.52, 2.48, 29.59], [1.98, 4.91, 29.12], [4.83, 4.9, 29.08], [3.68, 8.01, 28.52], [0.66, 1.86, 28.61]], "relaxed_positions_A": [[3.7, 4.55, 7.36], [3.01, 3.0, 7.69], [2.93, 1.2, 7.57], [2.95, 5.98, 8.56], [5.48, 4.13, 8.61], [1.57, 0.89, 8.84], [4.17, 0.88, 8.98], [4.21, 2.74, 9.03], [4.38, 7.2, 8.88], [1.48, 2.97, 8.62], [1.4, 7.17, 8.77], [2.78, 1.15, 10.18], [0.07, 0.91, 9.9], [0.06, 6.99, 10.05], [2.87, 3.04, 10.33], [2.86, 4.9, 10.31], [0.0, 5.12, 10.28], [0.01, 1.99, 11.56], [2.85, 7.97, 11.67], [4.29, 5.06, 11.6], [1.42, 5.05, 11.59], [1.26, 6.92, 11.59], [1.56, 3.14, 11.62], [4.46, 6.94, 11.61], [4.14, 3.13, 11.67], [5.7, 5.15, 12.88], [2.85, 4.93, 12.88], [2.85, 3.02, 13.03], [5.7, 7.05, 13.03], [0.0, 0.9, 13.18], [2.85, 1.12, 13.18], [2.85, 6.05, 14.45], [5.7, 4.03, 14.45], [1.43, 1.01, 14.45], [4.28, 1.01, 14.45], [4.12, 2.91, 14.45], [4.43, 7.16, 14.45], [1.58, 2.91, 14.45], [1.27, 7.16, 14.45], [2.85, 1.12, 15.73], [5.7, 0.9, 15.73], [0.0, 7.05, 15.88], [2.85, 3.02, 15.88], [2.85, 4.93, 16.03], [5.7, 5.15, 16.03], [5.7, 2.02, 17.3], [2.85, 0.0, 17.3], [4.28, 5.04, 17.3], [1.43, 5.04, 17.3], [1.27, 6.95, 17.3], [1.58, 3.13, 17.3], [4.43, 6.95, 17.3], [4.12, 3.13, 17.3], [0.0, 5.15, 18.58], [2.85, 4.93, 18.58], [2.85, 3.02, 18.73], [0.0, 7.05, 18.73], [5.7, 0.9, 18.88], [2.85, 1.12, 18.88], [2.85, 6.05, 20.16], [0.0, 4.03, 20.16], [1.43, 1.01, 20.16], [4.28, 1.01, 20.16], [4.12, 2.91, 20.16], [4.43, 7.16, 20.16], [1.58, 2.91, 20.16], [1.27, 7.16, 20.16], [2.85, 1.12, 21.43], [0.0, 0.9, 21.43], [0.0, 7.05, 21.58], [2.85, 3.02, 21.58], [2.85, 4.93, 21.73], [0.0, 5.15, 21.73], [0.0, 2.03, 22.98], [2.85, 8.02, 22.99], [4.28, 5.05, 23.01], [1.42, 5.05, 23.01], [1.26, 6.93, 22.99], [1.58, 3.14, 22.98], [4.44, 6.94, 23.04], [4.13, 3.14, 22.99], [5.68, 5.12, 24.35], [2.86, 4.93, 24.27], [2.86, 3.04, 24.36], [5.69, 7.0, 24.54], [0.04, 0.93, 24.59], [2.92, 1.15, 24.54], [2.87, 6.06, 25.86], [0.02, 4.06, 26.03], [1.51, 0.91, 25.67], [4.36, 1.02, 25.77], [4.13, 2.88, 25.82], [4.34, 7.29, 25.9], [1.59, 2.94, 25.73], [1.36, 7.2, 25.71], [2.41, 1.18, 27.23], [2.85, 3.09, 27.11], [3.31, 4.88, 27.4], [0.63, 6.74, 40.67], [3.48, 3.15, 40.67], [0.64, 3.98, 40.7], [3.49, 5.92, 40.71], [0.64, 1.91, 38.99], [3.48, 7.98, 38.99], [2.06, 4.95, 38.39], [4.91, 4.95, 38.38], [3.49, 2.49, 38.05], [0.64, 7.41, 38.05], [0.64, 3.37, 36.49], [3.49, 6.52, 36.49], [2.06, 0.92, 36.1], [4.91, 0.92, 36.1], [3.49, 3.93, 35.55], [0.63, 5.97, 35.55], [0.64, 2.9, 33.78], [3.48, 7.0, 33.78], [0.64, 8.08, 33.78], [3.48, 1.82, 33.78], [0.62, 5.96, 32.06], [3.47, 3.98, 32.09], [2.06, 0.93, 31.44], [4.92, 0.89, 31.48], [3.47, 6.52, 31.04], [0.58, 3.39, 31.1], [0.63, 7.34, 29.55], [3.56, 2.55, 29.66], [2.0, 4.9, 29.16], [4.85, 4.95, 29.08], [3.64, 8.09, 28.59], [0.67, 1.91, 28.67]], "largest_force_eV_per_A": 0.062}, "notes_on_the_results": {"warnings": ["MgAl₂O₄'s bare levels, and so the dipole, are those of its partly filled plane, and may be far from a real surface's. So may the line-up, where the crystals hardly bond."]}, "run_times": ["structure search with the learned potential PET-MAD and D3 (130 atoms): 421 s on 16 vCPUs (Intel Xeon).", "r²SCAN+rVV10 potentials and edges of a bulk crystal in our DFT code (14 atoms): 4 s on 16 vCPUs (AMD EPYC).", "HSE06 band edges of a bulk crystal in our DFT code (14 atoms): 11 s on 16 vCPUs (Intel Xeon).", "r²SCAN+rVV10 relaxation of a slab in our DFT code, 7 runs (32 to 130 atoms): 42 to 322 s each on 16 vCPUs (AMD EPYC, Intel Xeon).", "r²SCAN+rVV10 single point of a slab in our DFT code, 7 runs (32 to 130 atoms): 32 to 311 s each on 16 vCPUs (AMD EPYC, Intel Xeon)."]}